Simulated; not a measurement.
{"material": "P4mm BaTiO₃(210) on Pnma SnSe(100)", "family": "junctions of semiconductors and insulators", "design": {"substrate": "SnSe", "film": "BaTiO3", "fit": 1}, "method": "One abrupt interface between two stoichiometric slabs in vacuum, at 0 K, with the film strained to the substrate. The bulk runs that line the slabs up are on that build too, but HSE06's edges are from an earlier one, and keep the places that they have there against the middle of r²SCAN+rVV10's gap. Indices are on the axes of each space group's standard setting. Each crystal was relaxed beforehand in r²SCAN+rVV10 in VASP. The learned potential PET-MAD ranked its faces and endings, and with D3 chose the arrangement, and but for magnetic metals and some other magnets set the film's thinning and inner displacements and each slab's far face, which DFT at first holds as they are. On earlier builds of our DFT code (PAW, 480 eV, dipole correction), r²SCAN+rVV10 first relaxed up to 6 Å on each side of the interface, and the same atoms of each slab alone, for up to three pairs of endings. The reported pair is the one that then had the highest work of separation less the cost of its two cuts, which is the potential's less what the bare slabs gain in DFT. Our DFT code's own optimiser moved every atom of the film, in the joined cell and alone, and the substrate's outer layers in the joined cell. The bare substrate stayed as it was. Band edges are those of the unstrained bulk crystals in HSE06, plus any spin–orbit shift, lined up by the atoms' potentials in each slab's middle, and followed to the interface along any field there. The spin–orbit shifts of SnSe and BaTiO₃ are from r²SCAN in VASP.", "check_against_measurements": {"summary": "The valence offsets were compared with published measurements on 103 pairs, whatever face was measured, and the conduction offsets on 40, many of them derived from measured gaps. They were 0.91 and 0.93 eV off (root mean square). Half of the valence offsets were within 0.38 eV, but 19 missed by over 1 eV, and the worst by 3.9 eV. Sorted afterwards, those with a face that is said to be made neutral by a partly filled plane, or with a warning of a field, did no better than predicting no change, and those with a gap of over 6 eV were about 1.2 eV off. The work and the dipole are unchecked. About a fifth of the library was added after this comparison: most of its magnets, ordered alloys and semimetals, every crystal of over 24 atoms, and those with Pr, Nd or a noble gas.", "properties": {"valence offset": {"bar": "missed, with a mean error in a change of 0.92 eV, against a bar of 0.35 and 1.76 for predicting no change", "least_change_taken_as_resolved": "0.95 eV"}, "conduction offset": {"bar": "missed, with a mean error in a change of 0.70 eV, against a bar of 0.35 and 1.42 for predicting no change", "least_change_taken_as_resolved": "0.95 eV"}}}, "warnings": ["Nothing tests how far the two crystals would react in time, or whether this interface could be grown. Other faces, endings or oxygen contents can give very different values."], "caution": "Some of these results are doubtful; see the notes after them.", "substrate": {"formula": "SnSe", "space_group": "Pnma", "lattice_lengths_A": [11.486, 4.112, 4.608], "face": "(100)", "cells_in_the_ending": 1, "outer_planes_before_relaxing": "Sn, Se at 0.3 Å, Se at 2.7 Å", "on_the_relaxed_bare_face": "each element's outermost atom lies at a depth of 0.0 Å for Sn and 0.3 Å for Se", "hse06_gap_eV": 0.98, "r2scan_rvv10_gap_without_spin_orbit_coupling_eV": 0.84, "spin_orbit_coupling_included": true, "bare_ionisation_energy_eV": 4.72, "bare_electron_affinity_eV": 3.74}, "film": {"formula": "BaTiO3", "space_group": "P4mm", "lattice_lengths_A": [3.976, 3.976, 4.038], "face": "(210)", "cells_in_the_ending": 1, "outer_planes_before_relaxing": "BaO, TiO₂ at 0.9 Å, BaO at 1.8 Å, TiO₂ at 2.7 Å", "on_the_relaxed_bare_face": "each element's outermost atom lies at a depth of 0.0 Å for O, 0.1 Å for Ba and 1.0 Å for Ti", "note": "The lattice lengths are the unstrained crystal's, and the bare levels the strained film's.", "hse06_gap_eV": 3.28, "r2scan_rvv10_gap_without_spin_orbit_coupling_eV": 2.21, "spin_orbit_coupling_included": true, "bare_ionisation_energy_eV": null, "bare_electron_affinity_eV": null}, "fit": "1 cell of BaTiO₃(210) on 2 of SnSe(100), with [001] along [010], in 37.9 Å² and 87 atoms; the film is strained by +3.7% and +1.8% in the plane, and started at −1.2% along its normal", "values": {"valence_offset_eV": -2.53, "conduction_offset_eV": -0.22, "work_of_separation_J_per_m2": null, "shortest_distance_across_A": 2.13, "interface_dipole_eV": null, "alignment": "staggered (type II), with the lower conduction edge in BaTiO₃ and the higher valence edge in SnSe"}, "standard_errors": {}, "definitions": {"valence_offset_eV": "The film's valence edge less the substrate's.", "conduction_offset_eV": "The film's conduction edge less the substrate's.", "work_of_separation_J_per_m2": "The energy to part the interface into two relaxed slabs, with the film still strained.", "shortest_distance_across_A": "The shortest distance between an atom of the substrate and one of the film.", "interface_dipole_eV": "How far joining raises the film's levels against the substrate's, from where a common vacuum level puts them."}, "search": ["SnSe ends, before relaxing and in one cell of its face, in Sn, Se at 0.3 Å, Se at 2.7 Å", "BaTiO₃ ends, before relaxing and in one cell of its face, in BaO, TiO₂ at 0.9 Å, BaO at 1.8 Å, TiO₂ at 2.7 Å"], "other_endings": null, "bonding": "shortest distance across 2.13 Å (O–Sn, the film's atom first); contacts within 1.17 times their covalent radii and 0.7 Å of both atoms' shortest: O–Sn 2.6 per nm² at 2.13 Å, Ba–Se 5.3 per nm² at 3.51–3.70 Å, Ba–Sn 5.3 per nm² at 3.54–3.56 Å", "structure": {"cell_A": [[4.112, 0.0, 0.0], [0.0, 9.216, 0.0], [0.0, 0.0, 56.0]], "symbols": "Sn Se Se Sn Sn Se Se Sn Sn Se Se Sn Sn Se Se Sn Sn Se Se Sn Sn Se Se Sn Sn Se Se Sn Sn Se Se Sn Ti O O Ba O Ti O O Ba O Ti O O Ba O Ti O O Ba O Ti O O Ba O Ti O O Ba O Ti O O Ba O Ti O O Ba O Ti O O Ba O Ti O O Ba O Ti O O Ba O", "substrate_atoms": 32, "positions_from_the_learned_potential_A": [[3.07, 4.13, 7.21], [1.01, 2.27, 7.52], [3.07, 4.58, 9.91], [1.01, 1.81, 10.22], [3.08, 2.87, 12.98], [1.03, 0.09, 13.31], [3.08, 2.39, 15.7], [1.03, 0.56, 16.04], [3.08, 4.04, 18.72], [1.03, 2.22, 19.05], [3.08, 4.52, 21.44], [1.03, 1.74, 21.78], [3.1, 3.1, 24.4], [1.04, 0.1, 24.79], [3.1, 2.53, 27.36], [1.05, 0.7, 27.32], [3.07, 8.73, 7.21], [1.01, 6.88, 7.52], [3.07, 9.18, 9.91], [1.01, 6.42, 10.22], [3.08, 7.48, 12.98], [1.03, 4.7, 13.31], [3.08, 7.0, 15.7], [1.03, 5.17, 16.04], [3.08, 8.65, 18.72], [1.03, 6.82, 19.05], [3.08, 9.13, 21.44], [1.03, 6.35, 21.78], [3.1, 7.38, 24.77], [1.04, 4.85, 24.71], [3.09, 7.09, 27.55], [1.02, 5.15, 27.84], [1.15, 6.54, 48.36], [2.92, 6.82, 48.79], [1.06, 1.98, 48.4], [3.15, 0.41, 47.73], [1.06, 4.96, 47.62], [1.18, 2.92, 46.95], [3.02, 3.02, 46.73], [0.99, 7.69, 47.0], [3.16, 5.68, 45.82], [1.02, 1.19, 45.88], [1.19, 8.57, 44.98], [3.01, 8.58, 45.11], [1.01, 4.05, 44.95], [3.17, 2.09, 44.19], [1.03, 6.85, 44.23], [1.18, 4.71, 43.21], [3.03, 4.83, 43.26], [1.03, 0.24, 43.27], [3.17, 7.54, 42.36], [1.05, 3.06, 42.41], [1.18, 1.02, 41.46], [3.03, 1.14, 41.5], [1.03, 5.77, 41.51], [3.17, 3.85, 40.6], [1.05, 8.58, 40.65], [1.18, 6.55, 39.7], [3.03, 6.67, 39.74], [1.03, 2.08, 39.76], [3.17, 0.17, 38.84], [1.05, 4.9, 38.89], [1.18, 2.87, 37.94], [3.03, 2.98, 37.99], [1.03, 7.61, 38.0], [3.17, 5.7, 37.09], [1.05, 1.21, 37.14], [1.18, 8.4, 36.19], [3.03, 8.51, 36.23], [1.03, 3.93, 36.24], [3.18, 1.96, 35.34], [1.06, 6.71, 35.37], [1.2, 4.61, 34.47], [3.01, 4.74, 34.43], [1.01, 0.17, 34.49], [3.18, 7.57, 33.67], [1.03, 2.97, 33.59], [1.17, 1.11, 32.64], [3.01, 1.09, 32.7], [1.01, 5.68, 32.74], [3.19, 3.83, 31.5], [1.0, 8.49, 31.72], [1.19, 6.59, 31.19], [3.01, 6.77, 31.06], [1.01, 1.9, 31.01], [3.13, 0.17, 30.14], [0.97, 5.21, 30.01]], "relaxed_positions_A": [[3.07, 4.13, 7.21], [1.01, 2.27, 7.52], [3.07, 4.58, 9.91], [1.01, 1.81, 10.22], [3.08, 2.87, 12.98], [1.03, 0.09, 13.31], [3.08, 2.39, 15.7], [1.03, 0.56, 16.04], [3.08, 4.04, 18.72], [1.03, 2.22, 19.05], [3.08, 4.52, 21.44], [1.03, 1.74, 21.78], [3.09, 3.05, 24.35], [1.03, 0.0, 24.76], [3.1, 2.45, 27.24], [1.04, 0.64, 27.27], [3.07, 8.73, 7.21], [1.01, 6.88, 7.52], [3.07, 9.18, 9.91], [1.01, 6.42, 10.22], [3.08, 7.48, 12.98], [1.03, 4.7, 13.31], [3.08, 7.0, 15.7], [1.03, 5.17, 16.04], [3.08, 8.65, 18.72], [1.03, 6.82, 19.05], [3.08, 9.13, 21.44], [1.03, 6.35, 21.78], [3.08, 7.28, 24.74], [1.03, 4.82, 24.66], [3.08, 7.02, 27.51], [1.01, 5.09, 27.84], [1.15, 6.6, 48.34], [2.91, 6.88, 48.76], [1.06, 2.05, 48.39], [3.13, 0.47, 47.72], [1.05, 5.02, 47.59], [1.17, 2.98, 46.94], [3.01, 3.08, 46.71], [0.98, 7.76, 46.98], [3.15, 5.76, 45.8], [1.01, 1.24, 45.87], [1.18, 8.65, 44.97], [3.0, 8.65, 45.1], [1.01, 4.09, 44.91], [3.16, 2.15, 44.17], [1.02, 6.91, 44.22], [1.15, 4.76, 43.22], [3.02, 4.94, 43.19], [1.02, 0.33, 43.26], [3.16, 7.6, 42.38], [1.04, 3.12, 42.35], [1.19, 1.08, 41.47], [3.01, 1.2, 41.49], [1.0, 5.88, 41.46], [3.16, 3.89, 40.6], [1.04, 8.66, 40.63], [1.17, 6.55, 39.7], [3.01, 6.69, 39.71], [1.01, 2.12, 39.72], [3.16, 0.14, 38.85], [1.04, 4.9, 38.85], [1.18, 2.82, 37.97], [3.02, 2.97, 37.95], [1.0, 7.62, 37.97], [3.16, 5.66, 37.09], [1.04, 1.19, 37.11], [1.17, 8.33, 36.18], [3.01, 8.45, 36.23], [1.01, 3.87, 36.17], [3.16, 1.91, 35.33], [1.05, 6.65, 35.35], [1.2, 4.57, 34.44], [3.01, 4.71, 34.39], [1.0, 0.12, 34.47], [3.16, 7.53, 33.65], [1.02, 2.92, 33.54], [1.16, 1.07, 32.63], [3.0, 1.04, 32.69], [1.0, 5.65, 32.71], [3.19, 3.79, 31.52], [0.98, 8.46, 31.7], [1.18, 6.56, 31.17], [2.99, 6.74, 31.04], [1.0, 1.85, 30.99], [3.11, 0.15, 30.13], [0.94, 5.18, 29.97]], "largest_force_eV_per_A": 0.017}, "notes_on_the_results": {"warnings": ["The slab of BaTiO₃ carries a field, by which its levels are put 0.22 eV lower at the interface than in its middle. The values are less sure for that.", "In the slab of BaTiO₃, the elements' potentials have shifted from the bulk's by amounts that differ by 0.57 eV, and their mean places its edges.", "In the joined cell, through much of the slab of BaTiO₃, some distances between neighbours have changed by about 0.3 Å beyond any strain, so it may no longer have the structure that is named.", "The film is thin, and has vacuum above it, so one under an electrode could keep more polarisation. Where the cell is wide enough, it may have lost its field by splitting into columns that are polarised in opposite directions, in a pattern that depends on the cell and can differ between the joined cell and the film alone. The comparison with measurements had nearly rigid films, and doesn't test a freed one.", "The pairs of endings were ranked with nearly rigid films, and another could come first if its film were freed too. The standard errors don't allow for that, or for a tie.", "Only the first pair of endings had its film freed, so the others' values aren't given."], "why_null": "Values of bare_ionisation_energy_eV, bare_electron_affinity_eV, work_of_separation_J_per_m2, interface_dipole_eV and other_endings that aren't known to be sound are left out."}, "run_times": ["structure search with the learned potential PET-MAD and D3 (87 atoms): 285 s on 16 vCPUs (AMD EPYC).", "r²SCAN+rVV10 potentials and edges of a bulk crystal in our DFT code, 2 runs (5 to 8 atoms): 7 to 18 s each on 16 vCPUs (AMD EPYC, Intel Xeon).", "HSE06 band edges of a bulk crystal in our DFT code, 2 runs (5 to 8 atoms): 14 to 15 s each on 16 vCPUs (AMD EPYC, Intel Xeon).", "r²SCAN+rVV10 relaxation of a slab in our DFT code, 5 runs (32 to 87 atoms): 33 to 429 s each on 16 vCPUs (AMD EPYC).", "r²SCAN+rVV10 single point of a slab in our DFT code, 5 runs (32 to 87 atoms): 14 to 181 s each on 16 vCPUs (AMD EPYC).", "r²SCAN+rVV10 single point of a slab in our DFT code, 2 runs (87 atoms): 74 to 304 s each on 16 vCPUs (AMD EPYC, Intel Xeon).", "r²SCAN+rVV10 single point of a slab in our DFT code, 3 runs (32 to 55 atoms): 26 to 37 s each on 8 vCPUs (AMD EPYC).", "potentials and band edges of a bulk crystal in our DFT code, in r²SCAN+rVV10, 2 runs (5 to 8 atoms): 9 s each on 16 vCPUs (AMD EPYC, Intel Xeon).", "r²SCAN+rVV10 relaxation of a slab in our DFT code, by its own optimiser (87 atoms): 130 s on 32 vCPUs (Intel Xeon).", "r²SCAN+rVV10 relaxation of a slab in our DFT code, by its own optimiser (55 atoms): 40 s on 16 vCPUs (AMD EPYC).", "HSE06 band edges of SnSe, at listed points and over the zone, in our DFT code (8 atoms): 16 s on 16 vCPUs (AMD EPYC).", "HSE06 band edges of BaTiO₃, at listed points and over the zone, in our DFT code (5 atoms): 11 s on 16 vCPUs (AMD EPYC)."]}